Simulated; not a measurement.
{"material": "Pmmn Ag₃Sn(001) on I-42m Cu₂CdGeTe₄(001)", "family": "metals on semiconductors and insulators", "design": {"substrate": "Cu2CdGeTe4", "film": "Ag3Sn", "fit": 1}, "method": "One abrupt interface between two stoichiometric slabs in vacuum, at 0 K, with the film strained to the substrate. Indices are on the axes of each space group's standard setting. Each crystal was relaxed beforehand in r²SCAN+rVV10 in VASP. The learned potential PET-MAD ranked its faces and endings, and with D3 chose the arrangement, and but for magnetic metals and some other magnets set the film's thinning and inner displacements and each slab's far face, which DFT holds as they are. r²SCAN+rVV10 in our DFT code (PAW, 480 eV, dipole correction) relaxed up to 6 Å on each side of the interface, and the same atoms of each slab alone, for up to three pairs of endings. The values are those of the pair with the highest work of separation less the cost of its two cuts, which is the potential's less what the bare slabs gain in DFT. Band edges are those of the unstrained bulk crystals in HSE06, plus any spin–orbit shift from r²SCAN in VASP, lined up by the atoms' potentials in each slab's middle, and followed to the interface along any field there.", "check_against_measurements": {"summary": "The barriers were compared with published measurements on 249 pairs, whatever face was measured and with a pair's two barriers related by its measured gap, and were 0.45 eV off for electrons and 0.53 for holes (root mean square), with the largest misses on wide gaps. Their differences between two substrates under one metal beat predicting none, though for electrons only narrowly without the gaps of over 5 eV, but those between two metals on one substrate didn't: they were 0.44 eV off against 0.38, though 70% of those measured at 0.2 eV or more had the right sign. The works were compared with those of 62 pairs, mostly from liquid drops on ceramics or glass and then raised by 28% (the median by which the solid metals' calculated surface energies exceed their liquids' measured surface tensions), and were 0.76 J/m² too high on average, most of all on nitrides, SiC and diamond, and their differences were worse than predicting none (1.04 against 0.54 J/m²). The dipole is unchecked. Where two metals' barriers were calculated to differ by 0.65 eV or more, the measured difference was typically a third of that, so a ranking of metals is the calculation's, and may not hold in real contacts. The 25 electron barriers that were calculated at 0.6 eV or less, with 1.5 eV or more for holes, were 0.5 eV too low on average. About a fifth of the library was added after this comparison: most of its magnets, ordered alloys and semimetals, every crystal of over 24 atoms, and those with Pr, Nd or a noble gas. Eleven electron barriers with those metals, seven of them Cr's, were then 0.77 eV off, or 0.43 without Cr on BN, which was 2.2 eV too low. Three more were stopped unfinished.", "properties": {"electron barrier": {"bar": "missed, with an error in a change of substrate of 0.63 eV, against a bar of 0.40 and 1.31 for predicting no change", "least_change_taken_as_resolved": "0.65 eV"}, "hole barrier": {"bar": "missed, with an error in a change of substrate of 0.80 eV, against a bar of 0.40 and 1.71 for predicting no change", "least_change_taken_as_resolved": "0.8 eV"}}, "failed": {"a barrier's change between two metals on one substrate": "an error of 0.44 eV, against a bar of 0.40 and 0.38 for predicting no change", "work of separation": "an error in a change of 1.04 J/m², against a bar of 0.45 and 0.54 for predicting no change"}}, "warnings": ["Spin–orbit coupling may close or invert Cu₂CdGeTe₄'s gap, which these edges don't allow for, so they may be out by a few tenths of an eV.", "Nothing tests how far the two crystals would react in time, or whether this interface could be grown. Other faces, endings or oxygen contents can give very different values."], "caution": "Some of these results are doubtful; see the notes after them.", "substrate": {"formula": "Cu2CdGeTe4", "space_group": "I-42m", "lattice_lengths_A": [6.153, 6.153, 11.938], "face": "(001)", "cells_in_the_ending": 1, "outer_planes_before_relaxing": "Cu, Te₂ at 1.3 Å, CdGe at 3.0 Å (the cut goes through a plane of Cu₂, and leaves it partly filled, with Cu)", "on_the_relaxed_bare_face": "each element's outermost atom lies at a depth of 0.0 Å for Cu, 0.1 Å for Te, 1.6 Å for Cd and 1.8 Å for Ge", "hse06_gap_eV": 0.53, "r2scan_rvv10_gap_without_spin_orbit_coupling_eV": 0.16, "spin_orbit_coupling_included": true, "bare_ionisation_energy_eV": 4.84, "bare_electron_affinity_eV": 4.32}, "film": {"formula": "Ag3Sn", "space_group": "Pmmn", "lattice_lengths_A": [4.764, 6.022, 5.165], "face": "(001)", "cells_in_the_ending": 1, "outer_planes_before_relaxing": "AgSn, Ag₂ at 0.9 Å, Ag₂ at 2.6 Å", "on_the_relaxed_bare_face": "each element's outermost atom lies at a depth of 0.0 Å for Sn and 0.2 Å for Ag", "note": "The lattice lengths are the unstrained crystal's, and the bare levels the strained film's.", "bare_work_function_eV": 4.4}, "fit": "4 cells of Ag₃Sn(001) on 3 of Cu₂CdGeTe₄(001), with [010] along [100], in 113.6 Å² and 192 atoms; the film is strained by +2.2% and −3.1% in the plane and +0.7% along its normal", "values": {"electron_barrier_eV": 0.14, "hole_barrier_eV": 0.38, "work_of_separation_J_per_m2": 0.73, "shortest_distance_across_A": 2.6, "interface_dipole_eV": -0.06}, "standard_errors": {"electron_barrier_eV": 0.2, "hole_barrier_eV": 0.2, "interface_dipole_eV": 0.2}, "definitions": {"electron_barrier_eV": "The substrate's conduction edge less the Fermi level.", "hole_barrier_eV": "The Fermi level less the substrate's valence edge.", "work_of_separation_J_per_m2": "The energy to part the interface into two relaxed slabs, with the film still strained.", "shortest_distance_across_A": "The shortest distance between an atom of the substrate and one of the film.", "interface_dipole_eV": "How far joining raises the film's levels against the substrate's, from where a common vacuum level puts them.", "standard_errors": "Rough allowances for tied endings, a field in a slab, charge in r²SCAN's bands or a semimetal's gap on the k-mesh. They aren't statistical, and leave out the method's own error."}, "search": ["the learned potential PET-MAD, with D3's dispersion, relaxed 32 placings, and has a work of separation of 0.76 J/m² for this one", "Cu₂CdGeTe₄ ends, before relaxing and in one cell of its face, in Cu, Te₂ at 1.3 Å, CdGe at 3.0 Å (the cut goes through a plane of Cu₂, and leaves it partly filled, with Cu)", "Ag₃Sn ends, before relaxing and in one cell of its face, in AgSn, Ag₂ at 0.9 Å, Ag₂ at 2.6 Å"], "other_endings": [], "bonding": "shortest distance across 2.60 Å (Sn–Cu, the film's atom first); contacts within 1.17 times their covalent radii and 0.7 Å of both atoms' shortest: Sn–Cu 4.4 per nm² at 2.60–2.93 Å, Ag–Cu 3.5 per nm² at 2.67–2.80 Å, Ag–Te 3.5 per nm² at 2.96–3.27 Å", "structure": {"cell_A": [[6.153, 0.0, 0.0], [0.0, 18.458, 0.0], [0.0, 0.0, 51.2]], "symbols": "Cu Te Te Cd Ge Te Te Cu Cu Te Te Cd Ge Te Te Cu Cu Te Te Cd Ge Te Te Cu Cu Te Te Cd Ge Te Te Cu Cu Te Te Cd Ge Te Te Cu Cu Te Te Cd Ge Te Te Cu Cu Te Te Cd Ge Te Te Cu Cu Te Te Cd Ge Te Te Cu Cu Te Te Cd Ge Te Te Cu Cu Te Te Cd Ge Te Te Cu Cu Te Te Cd Ge Te Te Cu Cu Te Te Cd Ge Te Te Cu Sn Ag Ag Ag Ag Ag Ag Sn Sn Ag Ag Ag Ag Ag Ag Sn Sn Ag Ag Ag Ag Ag Ag Sn Sn Ag Ag Ag Ag Ag Ag Sn Sn Ag Ag Ag Ag Ag Ag Sn Sn Ag Ag Ag Ag Ag Ag Sn Sn Ag Ag Ag Ag Ag Ag Sn Sn Ag Ag Ag Ag Ag Ag Sn Sn Ag Ag Ag Ag Ag Ag Sn Sn Ag Ag Ag Ag Ag Ag Sn Sn Ag Ag Ag Ag Ag Ag Sn Sn Ag Ag Ag Ag Ag Ag Sn", "substrate_atoms": 96, "positions_from_the_learned_potential_A": [[3.08, 0.03, 6.75], [1.26, 4.59, 6.79], [4.93, 1.58, 6.79], [3.07, 3.07, 8.36], [6.15, 18.45, 8.48], [4.67, 4.69, 10.09], [1.47, 1.46, 10.09], [0.0, 3.08, 11.42], [3.08, 0.0, 11.42], [4.53, 1.63, 12.76], [1.63, 4.53, 12.76], [0.0, 0.0, 14.41], [3.08, 3.08, 14.41], [1.63, 1.63, 16.05], [4.53, 4.53, 16.05], [3.08, 0.0, 17.39], [0.0, 3.08, 17.39], [1.45, 4.7, 18.73], [4.7, 1.45, 18.73], [3.08, 3.08, 20.37], [0.0, 0.0, 20.37], [4.7, 4.7, 22.02], [1.45, 1.45, 22.02], [0.0, 3.08, 23.36], [3.08, 0.0, 23.36], [4.55, 1.61, 24.67], [1.58, 4.56, 24.72], [6.15, 18.45, 26.37], [3.04, 3.02, 26.28], [1.8, 1.44, 27.99], [4.49, 4.32, 28.06], [6.07, 2.58, 29.21], [3.08, 6.18, 6.75], [1.26, 10.75, 6.79], [4.93, 7.74, 6.79], [3.07, 9.22, 8.36], [6.15, 6.15, 8.48], [4.67, 10.85, 10.09], [1.47, 7.61, 10.09], [0.0, 9.23, 11.42], [3.08, 6.15, 11.42], [4.53, 7.78, 12.76], [1.63, 10.68, 12.76], [0.0, 6.15, 14.41], [3.08, 9.23, 14.41], [1.63, 7.78, 16.05], [4.53, 10.68, 16.05], [3.08, 6.15, 17.39], [0.0, 9.23, 17.39], [1.45, 10.85, 18.73], [4.7, 7.6, 18.73], [3.08, 9.23, 20.37], [0.0, 6.15, 20.37], [4.7, 10.85, 22.02], [1.45, 7.6, 22.02], [0.0, 9.23, 23.36], [3.08, 6.15, 23.36], [4.59, 7.73, 24.73], [1.57, 10.71, 24.72], [6.1, 6.09, 26.5], [3.08, 9.22, 26.29], [1.89, 7.61, 28.03], [4.3, 10.82, 28.03], [0.0, 9.2, 28.17], [3.08, 12.34, 6.75], [1.26, 16.9, 6.79], [4.93, 13.89, 6.79], [3.07, 15.37, 8.36], [6.15, 12.3, 8.48], [4.67, 17.0, 10.09], [1.47, 13.76, 10.09], [0.0, 15.38, 11.42], [3.08, 12.31, 11.42], [4.53, 13.93, 12.76], [1.63, 16.83, 12.76], [0.0, 12.31, 14.41], [3.08, 15.38, 14.41], [1.63, 13.93, 16.05], [4.53, 16.83, 16.05], [3.08, 12.31, 17.39], [0.0, 15.38, 17.39], [1.45, 17.01, 18.73], [4.7, 13.76, 18.73], [3.08, 15.38, 20.37], [0.0, 12.31, 20.37], [4.7, 17.01, 22.02], [1.45, 13.76, 22.02], [0.0, 15.38, 23.36], [3.08, 12.31, 23.36], [4.58, 13.89, 24.71], [1.61, 16.84, 24.68], [0.05, 12.36, 26.49], [3.12, 15.42, 26.28], [1.68, 14.1, 28.06], [4.36, 16.98, 27.99], [0.08, 15.83, 29.22], [3.08, 16.12, 44.45], [0.01, 16.12, 44.21], [4.59, 13.81, 43.58], [1.59, 13.81, 43.57], [4.59, 16.12, 41.82], [1.58, 16.11, 41.81], [3.09, 13.81, 41.02], [0.01, 13.81, 40.96], [3.09, 16.11, 39.22], [0.01, 16.11, 39.2], [4.63, 13.81, 38.35], [1.55, 13.81, 38.35], [4.63, 16.11, 36.65], [1.55, 16.12, 36.65], [3.09, 13.81, 35.81], [0.01, 13.81, 35.78], [3.04, 16.14, 34.0], [6.13, 16.12, 34.0], [4.53, 13.83, 33.22], [1.5, 13.82, 33.16], [4.57, 16.1, 31.41], [1.53, 16.13, 31.44], [3.05, 13.77, 30.61], [6.03, 13.69, 30.74], [3.08, 2.28, 44.45], [0.01, 2.27, 44.21], [4.59, 18.42, 43.58], [1.59, 18.43, 43.57], [4.59, 2.27, 41.82], [1.58, 2.27, 41.81], [3.09, 18.42, 41.02], [0.01, 18.42, 40.96], [3.09, 2.27, 39.22], [0.01, 2.27, 39.2], [4.63, 18.42, 38.35], [1.55, 18.42, 38.35], [4.63, 2.27, 36.65], [1.55, 2.27, 36.65], [3.09, 18.42, 35.81], [0.01, 18.42, 35.78], [3.13, 2.24, 34.0], [0.05, 2.26, 34.0], [4.64, 18.4, 33.11], [1.54, 18.45, 33.1], [4.63, 2.27, 31.45], [1.59, 2.29, 31.41], [3.08, 18.42, 30.48], [0.01, 18.43, 30.53], [3.08, 6.89, 44.45], [0.01, 6.89, 44.21], [4.59, 4.58, 43.58], [1.59, 4.58, 43.57], [4.59, 6.89, 41.82], [1.58, 6.89, 41.81], [3.09, 4.58, 41.02], [0.01, 4.58, 40.96], [3.09, 6.88, 39.22], [0.01, 6.88, 39.2], [4.63, 4.58, 38.35], [1.55, 4.58, 38.35], [4.63, 6.88, 36.65], [1.55, 6.89, 36.65], [3.09, 4.58, 35.81], [0.01, 4.58, 35.78], [3.14, 6.87, 34.07], [0.05, 6.88, 34.0], [4.68, 4.57, 33.16], [1.64, 4.56, 33.22], [4.66, 6.91, 31.46], [1.66, 6.92, 31.5], [3.12, 4.63, 30.62], [0.14, 4.71, 30.75], [3.08, 11.51, 44.45], [0.01, 11.5, 44.21], [4.59, 9.2, 43.58], [1.59, 9.2, 43.57], [4.59, 11.5, 41.82], [1.58, 11.5, 41.81], [3.09, 9.19, 41.02], [0.01, 9.19, 40.96], [3.09, 11.5, 39.22], [0.01, 11.5, 39.2], [4.63, 9.19, 38.35], [1.55, 9.19, 38.35], [4.63, 11.5, 36.65], [1.55, 11.5, 36.65], [3.09, 9.19, 35.81], [0.01, 9.19, 35.78], [3.03, 11.51, 34.06], [6.11, 11.51, 34.0], [4.59, 9.2, 33.23], [1.57, 9.19, 33.24], [4.51, 11.47, 31.49], [1.5, 11.48, 31.45], [3.08, 9.19, 30.62], [0.01, 9.19, 30.78]], "relaxed_positions_A": [[3.08, 0.03, 6.75], [1.26, 4.59, 6.79], [4.93, 1.58, 6.79], [3.07, 3.07, 8.36], [6.15, 18.45, 8.48], [4.67, 4.69, 10.09], [1.47, 1.46, 10.09], [0.0, 3.08, 11.42], [3.08, 0.0, 11.42], [4.53, 1.63, 12.76], [1.63, 4.53, 12.76], [0.0, 0.0, 14.41], [3.08, 3.08, 14.41], [1.63, 1.63, 16.05], [4.53, 4.53, 16.05], [3.08, 0.0, 17.39], [0.0, 3.08, 17.39], [1.45, 4.7, 18.73], [4.7, 1.45, 18.73], [3.08, 3.08, 20.37], [0.0, 0.0, 20.37], [4.7, 4.7, 22.02], [1.45, 1.45, 22.02], [0.0, 3.08, 23.36], [3.08, 0.0, 23.36], [4.54, 1.62, 24.66], [1.58, 4.56, 24.71], [6.15, 18.45, 26.33], [3.03, 3.02, 26.29], [1.78, 1.44, 27.99], [4.47, 4.37, 28.08], [6.06, 2.61, 29.22], [3.08, 6.18, 6.75], [1.26, 10.75, 6.79], [4.93, 7.74, 6.79], [3.07, 9.22, 8.36], [6.15, 6.15, 8.48], [4.67, 10.85, 10.09], [1.47, 7.61, 10.09], [0.0, 9.23, 11.42], [3.08, 6.15, 11.42], [4.53, 7.78, 12.76], [1.63, 10.68, 12.76], [0.0, 6.15, 14.41], [3.08, 9.23, 14.41], [1.63, 7.78, 16.05], [4.53, 10.68, 16.05], [3.08, 6.15, 17.39], [0.0, 9.23, 17.39], [1.45, 10.85, 18.73], [4.7, 7.6, 18.73], [3.08, 9.23, 20.37], [0.0, 6.15, 20.37], [4.7, 10.85, 22.02], [1.45, 7.6, 22.02], [0.0, 9.23, 23.36], [3.08, 6.15, 23.36], [4.58, 7.74, 24.7], [1.57, 10.71, 24.7], [6.11, 6.09, 26.48], [3.08, 9.22, 26.26], [1.87, 7.62, 28.02], [4.3, 10.82, 28.02], [0.0, 9.22, 28.19], [3.08, 12.34, 6.75], [1.26, 16.9, 6.79], [4.93, 13.89, 6.79], [3.07, 15.37, 8.36], [6.15, 12.3, 8.48], [4.67, 17.0, 10.09], [1.47, 13.76, 10.09], [0.0, 15.38, 11.42], [3.08, 12.31, 11.42], [4.53, 13.93, 12.76], [1.63, 16.83, 12.76], [0.0, 12.31, 14.41], [3.08, 15.38, 14.41], [1.63, 13.93, 16.05], [4.53, 16.83, 16.05], [3.08, 12.31, 17.39], [0.0, 15.38, 17.39], [1.45, 17.01, 18.73], [4.7, 13.76, 18.73], [3.08, 15.38, 20.37], [0.0, 12.31, 20.37], [4.7, 17.01, 22.02], [1.45, 13.76, 22.02], [0.0, 15.38, 23.36], [3.08, 12.31, 23.36], [4.57, 13.9, 24.71], [1.61, 16.83, 24.66], [0.05, 12.35, 26.48], [3.12, 15.42, 26.29], [1.69, 14.06, 28.08], [4.39, 16.99, 28.0], [0.09, 15.81, 29.22], [3.08, 16.13, 44.51], [0.01, 16.12, 44.26], [4.58, 13.82, 43.64], [1.58, 13.82, 43.63], [4.59, 16.12, 41.87], [1.57, 16.12, 41.87], [3.08, 13.81, 41.08], [0.0, 13.81, 41.02], [3.08, 16.12, 39.28], [0.01, 16.12, 39.25], [4.62, 13.81, 38.41], [1.55, 13.81, 38.41], [4.62, 16.12, 36.71], [1.54, 16.12, 36.71], [3.08, 13.81, 35.86], [0.01, 13.81, 35.84], [3.04, 16.15, 33.99], [6.14, 16.13, 34.07], [4.55, 13.83, 33.27], [1.49, 13.82, 33.18], [4.62, 16.1, 31.47], [1.49, 16.14, 31.47], [3.05, 13.79, 30.7], [6.03, 13.7, 30.76], [3.08, 2.28, 44.51], [0.01, 2.28, 44.26], [4.58, 18.43, 43.64], [1.58, 18.43, 43.63], [4.59, 2.28, 41.87], [1.57, 2.28, 41.87], [3.08, 18.43, 41.08], [0.0, 18.43, 41.02], [3.08, 2.28, 39.28], [0.01, 2.28, 39.25], [4.62, 18.43, 38.41], [1.55, 18.43, 38.41], [4.62, 2.28, 36.71], [1.54, 2.28, 36.71], [3.08, 18.43, 35.86], [0.01, 18.43, 35.84], [3.13, 2.24, 33.99], [0.03, 2.27, 34.07], [4.66, 18.4, 33.12], [1.51, 18.46, 33.12], [4.68, 2.26, 31.47], [1.55, 2.3, 31.47], [3.08, 18.43, 30.6], [0.01, 18.43, 30.49], [3.08, 6.9, 44.51], [0.01, 6.89, 44.26], [4.58, 4.59, 43.64], [1.58, 4.59, 43.63], [4.59, 6.89, 41.87], [1.57, 6.89, 41.87], [3.08, 4.58, 41.08], [0.0, 4.58, 41.02], [3.08, 6.89, 39.28], [0.01, 6.89, 39.25], [4.62, 4.58, 38.41], [1.55, 4.58, 38.41], [4.62, 6.89, 36.71], [1.54, 6.89, 36.71], [3.08, 4.58, 35.86], [0.01, 4.58, 35.84], [3.13, 6.88, 34.07], [0.04, 6.89, 34.06], [4.68, 4.57, 33.18], [1.62, 4.57, 33.28], [4.67, 6.9, 31.47], [1.62, 6.92, 31.53], [3.12, 4.61, 30.7], [0.14, 4.7, 30.77], [3.08, 11.51, 44.51], [0.01, 11.51, 44.26], [4.58, 9.2, 43.64], [1.58, 9.2, 43.63], [4.59, 11.51, 41.87], [1.57, 11.51, 41.87], [3.08, 9.2, 41.08], [0.0, 9.2, 41.02], [3.08, 11.5, 39.28], [0.01, 11.51, 39.25], [4.62, 9.2, 38.41], [1.55, 9.2, 38.41], [4.62, 11.5, 36.71], [1.54, 11.51, 36.71], [3.08, 9.2, 35.86], [0.01, 9.2, 35.84], [3.04, 11.52, 34.07], [6.13, 11.51, 34.06], [4.6, 9.2, 33.25], [1.56, 9.2, 33.25], [4.54, 11.48, 31.53], [1.49, 11.5, 31.47], [3.08, 9.2, 30.73], [0.01, 9.2, 30.79]], "largest_force_eV_per_A": 0.019}, "notes_on_the_results": {"known_limit": "Against measurements of liquid metals on crystals with a gap, this method's works of separation did worse than predicting no change. They are those of ideal, clean faces, and can be many times the measured ones, above all on diamond, SiC and nitrides. Our DFT code often warns that a k-mesh, which is shifted off Γ, lacks the crystal's symmetry. For 107 bulk crystals with that warning, the HSE06 gaps were within 0.1 eV of VASP's. Its effect on the slabs is untested. ", "warnings": ["Cu₂CdGeTe₄'s bare levels, and so the dipole, are those of its partly filled plane, and may be far from a real surface's. So may the line-up, where the crystals hardly bond.", "The Fermi level has reached r²SCAN's own conduction band, whose carriers hold it back, so the barriers are less sure. The edges are read just behind the relaxed atoms.", "Alone, the slab of Cu₂CdGeTe₄ has rearranged, moving an atom of Cu by 1.3 Å, much as in the joined cell. Its bare levels are that slab's, and the work is measured against it."]}, "run_times": ["structure search with the learned potential PET-MAD and D3 (192 atoms): 213 s on 16 vCPUs (Intel Xeon).", "r²SCAN+rVV10 potentials and edges of a bulk crystal in our DFT code (8 atoms): 7 s on 16 vCPUs (AMD EPYC).", "HSE06 band edges of a bulk crystal in our DFT code (8 atoms): 37 s on 16 vCPUs (AMD EPYC).", "r²SCAN+rVV10 relaxation of a slab in our DFT code (192 atoms): 853 s on 60 vCPUs (Intel Xeon).", "r²SCAN+rVV10 single point of a slab in our DFT code (192 atoms): 403 s on 60 vCPUs (Intel Xeon).", "r²SCAN+rVV10 relaxation of a slab in our DFT code, 2 runs (96 atoms): 213 to 320 s each on 16 vCPUs (AMD EPYC).", "r²SCAN+rVV10 single point of a slab in our DFT code, 2 runs (96 atoms): 157 to 175 s each on 16 vCPUs (AMD EPYC)."]}